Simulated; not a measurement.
{"material": "F-43m TiPtSn(100) on I-4m2 KGa₃(112)", "family": "junctions of semiconductors and insulators", "design": {"substrate": "KGa3", "film": "TiPtSn", "fit": 1}, "method": "One abrupt interface between two stoichiometric slabs in vacuum, at 0 K, with the film strained to the substrate. Indices are on the axes of each space group's standard setting. Each crystal was relaxed beforehand in r²SCAN+rVV10 in VASP. The learned potential PET-MAD ranked its faces and endings, and with D3 chose the arrangement, and but for magnetic metals and some other magnets set the film's thinning and inner displacements and each slab's far face, which DFT holds as they are. r²SCAN+rVV10 in our DFT code (PAW, 480 eV, dipole correction) relaxed up to 6 Å on each side of the interface, and the same atoms of each slab alone, for up to three pairs of endings. The values are those of the pair with the highest work of separation less the cost of its two cuts, which is the potential's less what the bare slabs gain in DFT. Band edges are those of the unstrained bulk crystals in HSE06, plus any spin–orbit shift from r²SCAN in VASP, lined up by the atoms' potentials in each slab's middle, and followed to the interface along any field there.", "check_against_measurements": {"summary": "The valence offsets were compared with published measurements on 103 pairs, whatever face was measured, and the conduction offsets on 40, many of them derived from measured gaps. They were 0.91 and 0.93 eV off (root mean square). Half of the valence offsets were within 0.38 eV, but 19 missed by over 1 eV, and the worst by 3.9 eV. Sorted afterwards, those with a face that is said to be made neutral by a partly filled plane, or with a warning of a field, did no better than predicting no change, and those with a gap of over 6 eV were about 1.2 eV off. The work and the dipole are unchecked. About a fifth of the library was added after this comparison: most of its magnets, ordered alloys and semimetals, every crystal of over 24 atoms, and those with Pr, Nd or a noble gas.", "properties": {"valence offset": {"bar": "missed, with a mean error in a change of 0.92 eV, against a bar of 0.35 and 1.76 for predicting no change", "least_change_taken_as_resolved": "0.95 eV"}, "conduction offset": {"bar": "missed, with a mean error in a change of 0.70 eV, against a bar of 0.35 and 1.42 for predicting no change", "least_change_taken_as_resolved": "0.95 eV"}}}, "known_limit": "Our DFT code often warns that a k-mesh, which is shifted off Γ, lacks the crystal's symmetry. For 107 bulk crystals with that warning, the HSE06 gaps were within 0.1 eV of VASP's. Its effect on the slabs is untested.", "warnings": ["Nothing tests how far the two crystals would react in time, or whether this interface could be grown. Other faces, endings or oxygen contents can give very different values."], "caution": "Some of these results are doubtful; see the notes after them.", "substrate": {"formula": "KGa3", "space_group": "I-4m2", "lattice_lengths_A": [6.18, 6.18, 14.661], "face": "(112)", "cells_in_the_ending": 1, "outer_planes_before_relaxing": "Ga, Ga at 0.5 Å, KGa at 0.9 Å, Ga at 1.5 Å (the cut goes through a plane of Ga₂, and leaves it partly filled, with Ga)", "on_the_relaxed_bare_face": "each element's outermost atom lies at a depth of 0.0 Å for Ga and 0.4 Å for K", "hse06_gap_eV": 0.52, "r2scan_rvv10_gap_without_spin_orbit_coupling_eV": 0.38, "spin_orbit_coupling_included": true, "bare_ionisation_energy_eV": 3.66, "bare_electron_affinity_eV": 3.14}, "film": {"formula": "TiPtSn", "space_group": "F-43m", "lattice_lengths_A": [6.178, 6.178, 6.178], "face": "(100)", "cells_in_the_ending": 2, "outer_planes_before_relaxing": "Pt, Ti₂Sn₂ at 1.5 Å", "on_the_relaxed_bare_face": "each element's outermost atom lies at a depth of 0.0 Å for Pt, 1.1 Å for Sn and 1.3 Å for Ti", "note": "The lattice lengths are the unstrained crystal's, and the bare levels the strained film's.", "hse06_gap_eV": 1.21, "r2scan_rvv10_gap_without_spin_orbit_coupling_eV": 0.99, "spin_orbit_coupling_included": true, "bare_ionisation_energy_eV": 4.82, "bare_electron_affinity_eV": 3.62}, "fit": "4 cells of TiPtSn(100) on 1 of KGa₃(112), with [01-1] along [11-1], in 74.6 Å² and 168 atoms; the film is strained by +0.0% and −2.3% in the plane and +1.3% along its normal", "values": {"valence_offset_eV": -0.4, "conduction_offset_eV": 0.29, "work_of_separation_J_per_m2": 1.82, "shortest_distance_across_A": 2.5, "interface_dipole_eV": 0.76, "alignment": "straddling (type I), with the lower conduction edge in KGa₃ and the higher valence edge in KGa₃"}, "standard_errors": {}, "definitions": {"valence_offset_eV": "The film's valence edge less the substrate's.", "conduction_offset_eV": "The film's conduction edge less the substrate's.", "work_of_separation_J_per_m2": "The energy to part the interface into two relaxed slabs, with the film still strained.", "shortest_distance_across_A": "The shortest distance between an atom of the substrate and one of the film.", "interface_dipole_eV": "How far joining raises the film's levels against the substrate's, from where a common vacuum level puts them."}, "search": ["the learned potential PET-MAD, with D3's dispersion, relaxed 32 placings, and has a work of separation of 1.84 J/m² for this one", "KGa₃ ends, before relaxing and in one cell of its face, in Ga, Ga at 0.5 Å, KGa at 0.9 Å, Ga at 1.5 Å (the cut goes through a plane of Ga₂, and leaves it partly filled, with Ga)", "TiPtSn(100) is made neutral by a partly filled outer plane, and ends, before relaxing and in 2 cells of its face, in Pt, Ti₂Sn₂ at 1.5 Å"], "other_endings": [], "bonding": "shortest distance across 2.50 Å (Pt–Ga, the film's atom first); contacts within 1.17 times their covalent radii and 0.7 Å of both atoms' shortest: Pt–Ga 5.4 per nm² at 2.50–2.74 Å, Ti–Ga 5.4 per nm² at 2.63–2.97 Å, Sn–Ga 2.7 per nm² at 2.68–2.71 Å, Sn–K 2.7 per nm² at 3.36–3.63 Å, Ti–K 1.3 per nm² at 3.70 Å", "structure": {"cell_A": [[8.534, 0.0, 0.0], [0.0, 8.739, 0.0], [0.0, 0.0, 60.48]], "symbols": "Ga Ga K Ga Ga K Ga Ga Ga K Ga Ga Ga Ga K Ga Ga K Ga Ga Ga K Ga Ga Ga Ga K Ga Ga K Ga Ga Ga K Ga Ga Ga Ga K Ga Ga K Ga Ga Ga K Ga Ga Ga Ga K Ga Ga K Ga Ga Ga K Ga Ga Ga Ga K Ga Ga K Ga Ga Ga K Ga Ga Pt Ti Sn Ti Sn Pt Pt Ti Sn Ti Sn Pt Pt Ti Sn Ti Sn Pt Pt Ti Sn Ti Sn Pt Pt Ti Sn Ti Sn Pt Pt Ti Sn Ti Sn Pt Pt Ti Sn Ti Sn Pt Pt Ti Sn Ti Sn Pt Pt Ti Sn Ti Sn Pt Pt Ti Sn Ti Sn Pt Pt Ti Sn Ti Sn Pt Pt Ti Sn Ti Sn Pt Pt Ti Sn Ti Sn Pt Pt Ti Sn Ti Sn Pt Pt Ti Sn Ti Sn Pt Pt Ti Sn Ti Sn Pt", "substrate_atoms": 72, "positions_from_the_learned_potential_A": [[2.96, 5.06, 6.59], [1.63, 7.28, 7.16], [3.1, 1.65, 7.11], [0.59, 4.92, 7.67], [3.98, 7.16, 8.04], [5.92, 4.33, 8.04], [5.93, 8.63, 8.39], [8.1, 7.51, 8.54], [2.68, 5.32, 9.35], [0.11, 2.16, 9.38], [1.94, 7.78, 9.83], [0.24, 5.7, 10.14], [5.17, 1.27, 10.29], [3.61, 3.45, 10.8], [5.41, 6.44, 11.24], [2.81, 0.91, 11.28], [6.07, 2.99, 11.8], [8.12, 0.0, 12.13], [8.12, 4.37, 12.13], [1.61, 3.03, 12.48], [4.87, 0.9, 13.02], [2.3, 6.55, 13.06], [4.15, 3.47, 13.45], [2.48, 1.34, 13.94], [7.46, 5.71, 14.08], [5.79, 7.84, 14.57], [7.64, 2.18, 14.96], [5.07, 5.27, 14.99], [8.33, 7.4, 15.54], [1.82, 4.37, 15.89], [1.82, 0.0, 15.89], [3.85, 7.4, 16.23], [7.1, 5.27, 16.78], [4.53, 2.18, 16.81], [6.39, 7.84, 17.2], [4.72, 5.71, 17.69], [1.16, 1.34, 17.84], [8.02, 3.47, 18.32], [1.35, 6.55, 18.71], [7.31, 0.9, 18.75], [2.03, 3.03, 19.29], [4.06, 0.0, 19.64], [4.06, 4.37, 19.64], [6.09, 3.03, 19.99], [0.81, 0.9, 20.53], [6.77, 6.55, 20.57], [0.09, 3.47, 20.96], [6.96, 1.34, 21.44], [3.4, 5.71, 21.59], [1.73, 7.84, 22.08], [3.58, 2.18, 22.47], [1.02, 5.27, 22.5], [4.27, 7.4, 23.04], [6.34, 4.4, 23.37], [6.34, 8.72, 23.44], [8.37, 7.32, 23.78], [3.1, 5.24, 24.18], [0.47, 2.08, 24.22], [2.3, 7.77, 24.71], [0.75, 5.59, 25.31], [5.64, 1.37, 25.39], [4.11, 3.5, 25.63], [5.95, 6.66, 26.29], [3.25, 0.87, 26.14], [6.34, 3.32, 26.84], [8.48, 0.07, 27.4], [8.51, 4.35, 27.38], [2.19, 3.0, 27.08], [5.33, 0.94, 27.97], [3.02, 6.05, 27.77], [5.35, 3.36, 29.14], [2.78, 0.97, 28.74], [1.11, 7.55, 53.89], [7.43, 3.19, 52.56], [1.12, 1.29, 52.91], [3.33, 3.19, 52.56], [5.38, 0.71, 52.91], [3.25, 1.0, 51.15], [7.52, 1.0, 51.15], [5.39, 1.0, 49.61], [3.25, 3.18, 49.58], [1.12, 1.0, 49.61], [7.52, 3.19, 49.58], [1.12, 7.56, 48.02], [1.12, 3.19, 48.02], [7.52, 3.19, 46.45], [1.12, 1.0, 46.48], [7.52, 7.56, 46.45], [1.12, 5.37, 46.48], [3.25, 1.0, 44.89], [7.52, 1.0, 44.89], [5.39, 1.0, 43.32], [7.52, 7.56, 43.35], [1.12, 1.0, 43.32], [7.52, 3.19, 43.35], [1.12, 7.56, 41.76], [1.12, 3.19, 41.76], [3.25, 7.56, 40.19], [1.12, 1.0, 40.22], [3.25, 3.19, 40.19], [1.12, 5.37, 40.22], [3.25, 1.0, 38.63], [7.52, 1.0, 38.63], [5.39, 1.0, 37.06], [7.52, 7.56, 37.09], [1.12, 1.0, 37.06], [7.52, 3.19, 37.09], [1.12, 7.56, 35.5], [1.12, 3.19, 35.5], [3.26, 7.57, 33.94], [1.1, 1.0, 33.98], [3.26, 3.19, 33.96], [1.11, 5.37, 33.99], [3.26, 1.0, 32.43], [7.51, 0.97, 32.37], [1.09, 5.34, 30.86], [3.3, 3.22, 30.88], [1.15, 1.06, 30.89], [7.49, 3.17, 30.81], [1.16, 3.22, 29.32], [5.38, 3.18, 53.89], [3.16, 7.55, 52.56], [5.38, 5.66, 52.91], [7.6, 7.56, 52.56], [1.11, 5.08, 52.91], [7.52, 5.37, 51.15], [3.25, 5.37, 51.15], [1.12, 5.37, 49.61], [7.52, 7.55, 49.58], [5.39, 5.37, 49.61], [3.26, 7.56, 49.58], [5.39, 3.19, 48.02], [5.39, 7.56, 48.02], [3.25, 7.56, 46.45], [5.39, 5.37, 46.48], [3.25, 3.19, 46.45], [5.39, 1.0, 46.48], [7.52, 5.37, 44.89], [3.25, 5.37, 44.89], [1.12, 5.37, 43.32], [3.25, 3.19, 43.35], [5.39, 5.37, 43.32], [3.25, 7.56, 43.35], [5.39, 3.19, 41.76], [5.39, 7.56, 41.76], [7.52, 3.19, 40.19], [5.39, 5.37, 40.22], [7.52, 7.56, 40.19], [5.39, 1.0, 40.22], [7.52, 5.37, 38.63], [3.25, 5.37, 38.63], [1.12, 5.37, 37.06], [3.25, 3.19, 37.09], [5.39, 5.37, 37.06], [3.25, 7.56, 37.09], [5.39, 3.19, 35.5], [5.39, 7.56, 35.5], [7.52, 3.18, 33.92], [5.4, 5.37, 33.99], [7.52, 7.55, 33.91], [5.41, 1.0, 33.98], [7.53, 5.38, 32.39], [3.25, 5.38, 32.43], [5.38, 1.01, 30.84], [7.77, 7.54, 30.7], [5.4, 5.45, 30.89], [3.04, 7.55, 30.8], [5.41, 7.66, 29.54]], "relaxed_positions_A": [[2.96, 5.06, 6.59], [1.63, 7.28, 7.16], [3.1, 1.65, 7.11], [0.59, 4.92, 7.67], [3.98, 7.16, 8.04], [5.92, 4.33, 8.04], [5.93, 8.63, 8.39], [8.1, 7.51, 8.54], [2.68, 5.32, 9.35], [0.11, 2.16, 9.38], [1.94, 7.78, 9.83], [0.24, 5.7, 10.14], [5.17, 1.27, 10.29], [3.61, 3.45, 10.8], [5.41, 6.44, 11.24], [2.81, 0.91, 11.28], [6.07, 2.99, 11.8], [8.12, 0.0, 12.13], [8.12, 4.37, 12.13], [1.61, 3.03, 12.48], [4.87, 0.9, 13.02], [2.3, 6.55, 13.06], [4.15, 3.47, 13.45], [2.48, 1.34, 13.94], [7.46, 5.71, 14.08], [5.79, 7.84, 14.57], [7.64, 2.18, 14.96], [5.07, 5.27, 14.99], [8.33, 7.4, 15.54], [1.82, 4.37, 15.89], [1.82, 0.0, 15.89], [3.85, 7.4, 16.23], [7.1, 5.27, 16.78], [4.53, 2.18, 16.81], [6.39, 7.84, 17.2], [4.72, 5.71, 17.69], [1.16, 1.34, 17.84], [8.02, 3.47, 18.32], [1.35, 6.55, 18.71], [7.31, 0.9, 18.75], [2.03, 3.03, 19.29], [4.06, 0.0, 19.64], [4.06, 4.37, 19.64], [6.09, 3.03, 19.99], [0.81, 0.9, 20.53], [6.77, 6.55, 20.57], [0.09, 3.47, 20.96], [6.96, 1.34, 21.44], [3.4, 5.71, 21.59], [1.73, 7.84, 22.08], [3.58, 2.18, 22.47], [1.02, 5.27, 22.5], [4.27, 7.4, 23.04], [6.32, 4.4, 23.37], [6.34, 8.71, 23.44], [8.36, 7.29, 23.83], [3.09, 5.22, 24.18], [0.42, 2.05, 24.23], [2.32, 7.78, 24.7], [0.73, 5.51, 25.3], [5.63, 1.34, 25.42], [4.1, 3.52, 25.64], [5.92, 6.65, 26.31], [3.23, 0.92, 26.14], [6.32, 3.29, 26.85], [8.4, 0.12, 27.4], [8.44, 4.38, 27.43], [2.11, 3.12, 27.01], [5.25, 0.98, 28.01], [2.97, 6.14, 27.77], [5.38, 3.45, 29.17], [2.61, 1.06, 28.71], [1.13, 7.54, 53.93], [7.45, 3.17, 52.59], [1.13, 1.28, 52.95], [3.35, 3.18, 52.59], [5.4, 0.7, 52.95], [3.26, 0.99, 51.18], [7.53, 0.99, 51.18], [5.4, 0.99, 49.64], [3.27, 3.17, 49.61], [1.13, 0.99, 49.64], [7.54, 3.18, 49.61], [1.13, 7.55, 48.06], [1.13, 3.18, 48.06], [7.53, 3.18, 46.49], [1.13, 0.99, 46.51], [7.53, 7.55, 46.49], [1.13, 5.36, 46.51], [3.27, 0.99, 44.93], [7.53, 0.99, 44.93], [5.4, 0.99, 43.36], [7.53, 7.55, 43.38], [1.13, 0.99, 43.36], [7.53, 3.18, 43.38], [1.13, 7.55, 41.8], [1.13, 3.18, 41.8], [3.27, 7.55, 40.23], [1.13, 0.99, 40.25], [3.27, 3.18, 40.23], [1.13, 5.36, 40.25], [3.27, 0.99, 38.67], [7.53, 0.99, 38.67], [5.4, 0.99, 37.1], [7.53, 7.55, 37.12], [1.13, 0.99, 37.1], [7.53, 3.18, 37.12], [1.13, 7.55, 35.54], [1.13, 3.18, 35.54], [3.27, 7.55, 33.96], [1.12, 0.99, 34.01], [3.27, 3.17, 33.98], [1.13, 5.36, 34.02], [3.27, 1.0, 32.44], [7.52, 0.99, 32.41], [1.12, 5.36, 30.87], [3.33, 3.21, 30.87], [1.16, 1.03, 30.9], [7.51, 3.19, 30.83], [1.17, 3.3, 29.31], [5.4, 3.17, 53.93], [3.18, 7.54, 52.59], [5.4, 5.65, 52.95], [7.61, 7.55, 52.59], [1.13, 5.07, 52.95], [7.53, 5.36, 51.18], [3.26, 5.36, 51.18], [1.13, 5.36, 49.64], [7.53, 7.54, 49.61], [5.4, 5.36, 49.64], [3.27, 7.55, 49.61], [5.4, 3.18, 48.06], [5.4, 7.55, 48.06], [3.27, 7.55, 46.49], [5.4, 5.36, 46.51], [3.27, 3.18, 46.49], [5.4, 0.99, 46.51], [7.53, 5.36, 44.93], [3.27, 5.36, 44.93], [1.13, 5.36, 43.36], [3.27, 3.18, 43.38], [5.4, 5.36, 43.36], [3.27, 7.55, 43.38], [5.4, 3.18, 41.8], [5.4, 7.55, 41.8], [7.53, 3.18, 40.23], [5.4, 5.36, 40.25], [7.53, 7.55, 40.23], [5.4, 0.99, 40.25], [7.53, 5.36, 38.67], [3.27, 5.36, 38.67], [1.13, 5.36, 37.1], [3.27, 3.18, 37.12], [5.4, 5.36, 37.1], [3.27, 7.55, 37.12], [5.4, 3.18, 35.54], [5.4, 7.55, 35.54], [7.53, 3.18, 33.95], [5.41, 5.36, 34.02], [7.53, 7.55, 33.94], [5.41, 0.99, 34.01], [7.54, 5.39, 32.42], [3.27, 5.36, 32.46], [5.4, 1.01, 30.86], [7.75, 7.55, 30.72], [5.4, 5.48, 30.94], [3.06, 7.54, 30.83], [5.39, 7.69, 29.54]], "largest_force_eV_per_A": 0.03}, "notes_on_the_results": {"warnings": ["Alone, the slab of KGa₃ has states deep in its gap, as a face that isn't fully reconstructed does. Its bare levels, the dipole and the work may therefore be far from a real surface's, and so may the line-up where the crystals hardly bond.", "Alone, the slab of TiPtSn has states deep in its gap, as a face that isn't fully reconstructed does. Its bare levels, the dipole and the work may therefore be far from a real surface's, and so may the line-up where the crystals hardly bond.", "The joined cell has next to no gap in r²SCAN, so the offsets depend on how the states there are filled.", "The crystals have begun to react or mix, and the values include that. These atoms have lost at least half of their shortest bonds to their own crystal, and are bonded to the other: 1 Ga of KGa₃ (from Ga to Sn)."]}, "run_times": ["structure search with the learned potential PET-MAD and D3 (168 atoms): 421 s on 16 vCPUs (AMD EPYC).", "r²SCAN+rVV10 potentials and edges of a bulk crystal in our DFT code, 2 runs (3 to 12 atoms): 5 to 23 s each on 16 vCPUs (AMD EPYC, Intel Xeon).", "HSE06 band edges of a bulk crystal in our DFT code, 2 runs (3 to 12 atoms): 8 to 25 s each on 16 vCPUs (AMD EPYC, Intel Xeon).", "r²SCAN+rVV10 relaxation of a slab in our DFT code, 3 runs (72 to 168 atoms): 127 to 556 s each on 16 vCPUs (Intel Xeon).", "r²SCAN+rVV10 single point of a slab in our DFT code (168 atoms): 539 s on 60 vCPUs (Intel Xeon).", "r²SCAN+rVV10 single point of a slab in our DFT code, 2 runs (72 to 96 atoms): 75 to 125 s each on 16 vCPUs (Intel Xeon)."]}